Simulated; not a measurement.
{"formula": "Sr3MgRu2O9", "space_group": "P2_1/c", "property": "effective masses", "method": {"name": "r²SCAN without spin–orbit coupling or phonons, as the bare bands' conductivity masses, averaged over each edge's carriers at 300 K", "program": "The DFT code and BoltzTraP2 26.3.1"}, "notes": ["A carrier's mass is the harmonic mean over directions.", "The distance to the next band is the least at one k-point, among the states within 0.1 eV of the edge.", "The moments are held in their order, which a real crystal may have lost at 300 K. Another order, even of nearly the same energy, can halve or double a heavy mass.", "The remaining notes are on the crystal's structure and ground state.", "r²SCAN can choose the wrong magnetic order, or give one to a crystal that really has none."], "caution": "Some of these results are doubtful; see the notes after them.", "values": {"electron_mass_mₑ": 3.4, "electron_masses_by_direction_mₑ": {"along b": 2.2, "at 5° from c": 2.8, "at 5° from the normal to the bc plane": 11}, "electron_density_of_states_mass_mₑ": 5.5, "effective_density_of_conduction_states_at_300_K_per_cm3": 3.3e+20, "conduction_bottom_at": "Γ", "distance_to_the_next_conduction_band_of_its_spin_eV": 0.0, "hole_mass_mₑ": 4.2, "hole_masses_by_direction_mₑ": {"along b": 3.0, "along c": 3.7, "along a": 9.0}, "hole_density_of_states_mass_mₑ": 8.6, "effective_density_of_valence_states_at_300_K_per_cm3": 6.4e+20, "valence_top_at": "Γ", "distance_to_the_next_valence_band_of_its_spin_eV": 0.0}, "structure": {"cell": {"a": 13.658, "b": 5.549, "c": 9.631, "beta": 90.33}, "sites": [["Sr", "4e", 0.0821, 0.0079, 0.666], ["Sr", "4e", 0.2496, 0.508, 0.5002], ["Sr", "4e", 0.4192, 0.0089, 0.3326], ["Mg", "2a", 0, 0, 0], ["Mg", "2b", 0.5, 0, 0], ["Ru", "4e", 0.1646, 0.4997, 0.8334], ["Ru", "4e", 0.3354, 0.5005, 0.1668], ["O", "4e", 0.0726, 0.0016, 0.1855], ["O", "4e", 0.0903, 0.7305, 0.9324], ["O", "4e", 0.0983, 0.245, 0.9241], ["O", "4e", 0.2373, 0.7358, 0.2377], ["O", "4e", 0.2464, 0.2368, 0.2289], ["O", "4e", 0.2659, 0.5023, 0.9834], ["O", "4e", 0.3992, 0.4979, 0.3419], ["O", "4e", 0.416, 0.744, 0.6046], ["O", "4e", 0.4244, 0.2303, 0.596]], "relaxed_in": "r²SCAN", "starting_structure": "a guess, made by putting other elements into another crystal's structure, and relaxing or resizing it with learned potentials"}, "ground_state": {"method": "r²SCAN", "program": "dft", "energy_above_hull_meV_per_atom": 0, "magnetic_order": "antiferromagnetic"}, "notes_on_the_results": {"notes": ["The gap of these bands, 1.24 eV, is well under HSE06's, 2.57, so their edges may be other states than the real ones, or have other shapes.", "The remaining notes are on the crystal's structure and ground state.", "Without a U, the gap in r²SCAN of a compound with moments on an open d shell can be several times too narrow.", "The ground state leaves out spin–orbit coupling, which is strong on Ru, and can change or remove the moments, and with them the order and any gap."], "on_the_method": {"known_error": "We have no test on magnets or on bands as narrow as its electrons' and holes', whose masses depend strongly on the functional, and whose real carriers often hop as small polarons."}}, "run_times": {"this_property": ["r²SCAN single point with band energies, 11 runs (60 atoms, 60 k-points, spin-polarised): from 80 s (bands at 1 k-point) to 8.8 min (bands at 160 k-points) on 16 vCPUs (AMD EPYC), summing to 70 min.", "BoltzTraP2, band interpolation and Boltzmann transport (60 atoms, 48 bands, 700 irreducible k-points): 24 s on 4 vCPUs (Intel Xeon).", "Together these used 19 vCPU-hours."]}}